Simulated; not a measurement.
{"formula": "ZnAu2F12", "space_group": "C2/c", "property": "elastic stiffness", "method": {"name": "r²SCAN, from the stresses under strains of about 1% with the atoms relaxed, at 0 K", "program": "dft", "known_error": "In our tests of r²SCAN on semiconductors and insulators without moments, the bulk modulus was typically 6% from the measured one (167 crystals), and the shear modulus 4%, mostly too high (57)."}, "notes": ["The constants are the independent ones, in Voigt's notation, with x along a and y in the plane of a and b.", "The first three moduli are a polycrystal's, as Hill's means of Reuss's and Voigt's bounds, and they give the sound speeds and the Debye temperature. The hydrostatic bulk modulus is a single crystal's, in the limit of zero pressure. The minimum conductivity is Cahill's estimate of what vibrations alone would carry in the same solid fully disordered, at high temperature, and isn't the crystal's.", "An elastically stable crystal can still have unstable vibrations.", "The values leave out spin–orbit coupling.", "The remaining notes are on the crystal's structure and ground state.", "In our tests on compounds of Rh, Ir, Pd, Pt or Au with oxygen or a halogen, the gap in r²SCAN was typically 30 to 50% narrower than HSE06's, which may itself be too wide."], "values": {"bulk_modulus_GPa": 30.3, "shear_modulus_GPa": 15.9, "young_modulus_GPa": 40.5, "poisson_ratio": 0.28, "elastically_stable": true, "elastic_constants_GPa": {"C11": 66.3, "C12": 27.7, "C13": 21.3, "C22": 47.2, "C23": 14.5, "C33": 43.0, "C44": 12.6, "C55": 15.7, "C66": 22.6, "C15": 3.7, "C25": -1.4, "C35": 1.5, "C46": 0.6}, "density_g_per_cm3": 5.82, "hydrostatic_bulk_modulus_GPa": 29.1, "bulk_modulus_bounds_GPa": [29.1, 31.5], "shear_modulus_bounds_GPa": [15.3, 16.4], "universal_anisotropy_index": 0.43, "bulk_over_shear_modulus": 1.91, "young_moduli_along_x_y_z_GPa": [44.8, 34.2, 35.2], "linear_compressibilities_along_x_y_z_per_TPa": [4.12, 13.6, 16.7], "longitudinal_sound_speed_km_per_s": 2.97, "transverse_sound_speed_km_per_s": 1.65, "mean_sound_speed_km_per_s": 1.84, "debye_temperature_K": 232, "minimum_lattice_thermal_conductivity_W_per_m_K": 0.63}, "structure": {"cell": {"a": 10.565, "b": 8.489, "c": 9.834, "beta": 117.11}, "sites": [["Zn", "4e", 0, 0.1664, 0.25], ["Au", "8f", 0.2487, 0.0007, 0.6232], ["F", "8f", 0.1261, 0.1595, 0.4788], ["F", "8f", 0.1262, -0.0014, 0.7243], ["F", "8f", 0.1336, 0.3489, 0.7376], ["F", "8f", 0.131, 0.3345, 0.2396], ["F", "8f", 0.132, 0.157, 0.9914], ["F", "8f", 0.1341, 0.4955, 0.4742]], "relaxed_in": "r²SCAN", "starting_structure": "a guess, made by putting other elements into another crystal's structure, and relaxing or resizing it with learned potentials"}, "ground_state": {"method": "r²SCAN", "program": "dft", "energy_above_hull_meV_per_atom": 0, "magnetic_order": "none"}, "run_times": {"this_property": ["r²SCAN relaxation in a fixed cell for the elastic constants, 9 runs (30 atoms, 63 k-points): from 13 s (1 step) to 41 s (5 steps) on 16 vCPUs (AMD EPYC), summing to 4.5 min."]}}